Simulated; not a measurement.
{"property": "segregation of a dopant, solute or vacancy to a planar fault", "host": "GaN", "host_structure": "zinc-blende", "fault": "intrinsic stacking fault on (1 1 1)", "guest": "Bi on a site of N, neutral", "series": ["Guests on sites of N at the intrinsic stacking fault on (1 1 1) in zinc-blende GaN"], "definition": "A segregation energy is that of the cell with the guest at a site, less that with it at the reference, 10.1 Å from the fault's middle. A negative one means that the fault binds the guest. The record is for this charge alone, which needn't be the stable one.", "method": "r²SCAN, with plane waves and PAW, in a fixed periodic cell of 192 sites, in which the faults lie 21 Å apart and the guest 11.0 Å from its images. The learned potential PET-MAD, which knows no charge, relaxed 24 starts, with the guest or its neighbours pushed off each site. r²SCAN relaxed every atom, from each ideal site, shaken and without symmetry. The plane waves faded out smoothly about a cutoff of 510 eV, with Gaussian smearing of 0.01 eV, and energies are taken to zero width. The k-mesh was 2×2×1, shifted off Γ. The DFT code's search for lower electronic states ran on each final structure, and included magnetic ones. HSE06 and PBEsol repeated the main sites as single points on r²SCAN's structures, at 480 and 480 eV. The structures were scaled by 1.000 for PBEsol, which brings the pure host to that functional's own volume. There is no spin–orbit coupling, and no vibration or temperature. Neighbours are listed out to 2.38 Å, or to 1.22 times the nearest one's distance if that is more.", "known_errors": "No segregation energy has been checked against a measurement. Wider or longer cells moved ten guests' energies by 0.003 eV (3%) on average, and at most by 0.019. A search with about three times the starts, and harder shakes, changed one of 32 cases drawn at random by over 0.01 eV: an interstitial H, by 0.08. None of those guests had a lone pair.", "segregation_energy_on_the_site_nearest_the_fault's_middle_eV": {"r2SCAN": 0.118, "HSE06": 0.147, "PBEsol": 0.089}, "agreement": "The methods agree on the sign. They span 0.058, or 49% of their mean size.", "lowest_site_near_the_fault": {"height_ang": 4.87, "segregation_energy_eV": {"r2SCAN": -0.036, "HSE06": -0.04, "PBEsol": -0.036}}, "sites": [{"height_ang": -0.32, "segregation_energy_eV": {"r2SCAN": 0.118, "HSE06": 0.147, "PBEsol": 0.089}, "r2SCAN": {"without_the_guest": {"stacking": "hexagonal", "neighbours_ang": "4 Ga at 1.947", "bader_charge_e": -1.67}, "neighbours_ang": "4 Ga at 2.408", "move_off_the_site_ang": 0.05, "bader_charge_e": -0.76, "gap_on_a_mesh_that_misses_the_band_edges_eV": 2.05}}, {"height_ang": 2.27, "segregation_energy_eV": {"r2SCAN": 0.001, "HSE06": 0.015, "PBEsol": -0.014}, "r2SCAN": {"without_the_guest": {"stacking": "hexagonal", "neighbours_ang": "4 Ga at 1.946", "bader_charge_e": -1.66}, "neighbours_ang": "3 Ga at 2.406, 1 Ga at 2.421", "move_off_the_site_ang": 0.04, "bader_charge_e": -0.73, "gap_on_a_mesh_that_misses_the_band_edges_eV": 1.99}}, {"height_ang": -2.92, "segregation_energy_eV": {"r2SCAN": 0.08}, "r2SCAN": {"without_the_guest": {"stacking": "cubic", "neighbours_ang": "4 Ga at 1.948", "bader_charge_e": -1.66}, "neighbours_ang": "1 Ga at 2.403, 3 Ga at 2.408", "move_off_the_site_ang": 0.05, "bader_charge_e": -0.74, "gap_on_a_mesh_that_misses_the_band_edges_eV": 2.07}}, {"height_ang": 4.87, "segregation_energy_eV": {"r2SCAN": -0.036, "HSE06": -0.04, "PBEsol": -0.036}, "r2SCAN": {"without_the_guest": {"stacking": "cubic", "neighbours_ang": "4 Ga at 1.948", "bader_charge_e": -1.66}, "neighbours_ang": "3 Ga at 2.404, 1 Ga at 2.419", "move_off_the_site_ang": 0.04, "bader_charge_e": -0.72, "gap_on_a_mesh_that_misses_the_band_edges_eV": 1.98}}, {"height_ang": -8.11, "segregation_energy_eV": {"r2SCAN": 0.001}, "r2SCAN": {"without_the_guest": {"stacking": "cubic", "neighbours_ang": "4 Ga at 1.948", "bader_charge_e": -1.66}, "neighbours_ang": "3 Ga at 2.403, 1 Ga at 2.410", "move_off_the_site_ang": 0.02, "bader_charge_e": -0.72, "gap_on_a_mesh_that_misses_the_band_edges_eV": 2.02}}, {"height_ang": 10.06, "role": "the reference", "stands_at_eV": 0.0, "r2SCAN": {"without_the_guest": {"stacking": "cubic", "neighbours_ang": "4 Ga at 1.948", "bader_charge_e": -1.66}, "neighbours_ang": "3 Ga at 2.403, 1 Ga at 2.410", "move_off_the_site_ang": 0.02, "bader_charge_e": -0.72, "gap_on_a_mesh_that_misses_the_band_edges_eV": 2.0}}], "change_in_the_fault's_energy_for_each_percent_of_those_sites_mJ_per_m2": {"about": "It's an estimate for dilute guests spread at random, with no segregation. One part sums the energies on the 4 atomic planes of N nearest the fault, and is uncertain by about 0.4, from the reference alone. The other is from the fault's own stress, as each per cent changes the lattice by +0.391%, taken as alike along all axes.", "r2SCAN": 2.1, "its_parts": {"from_the_sites": 3.0, "from_the_lattice": -0.8}}, "relaxation_volume_at_the_reference_from_the_cell's_pressure_r2SCAN_ang3": 26.7, "clean_fault_r2SCAN": {"energy_mJ_per_m2": -52.3, "expansion_along_the_normal_ang": -0.007, "volume_for_each_site_ang3": 11.38}, "perfect_crystal_r2SCAN": {"space_group": "F-43m (216)", "unstrained_cell_to_which_the_indices_refer": {"a_ang": 4.499, "b_ang": 4.499, "c_ang": 4.499, "alpha": 90.0, "beta": 90.0, "gamma": 90.0}, "bulk_modulus_at_fixed_shape_and_sites_GPa": 196, "unstrained_gap_eV": 2.18}, "structures_r2SCAN": {"about": "The atoms are those nearest the guest, in Å from it, with z along the fault's normal.", "cell_ang": [[9.543, -5.51, 0.0], [0.0, 11.019, 0.0], [0.0, 0.0, 20.771]], "at_a_height_of_-0.32_ang": ["Bi 0.000 0.000 0.000", "Ga 0.000 0.000 -2.406", "Ga 1.948 1.125 0.863", "Ga 0.000 -2.249 0.863", "Ga -1.948 1.124 0.863", "Ga 0.000 0.000 3.254", "N 1.639 -2.880 0.053", "N -1.675 2.860 0.053", "N 1.661 0.959 -2.703", "N 1.675 2.860 0.053", "N 3.314 0.020 0.053", "N 0.000 -1.918 -2.703", "N -1.639 -2.881 0.053", "N -1.661 0.959 -2.703", "N -3.314 0.020 0.053", "N 1.663 0.960 2.769", "N 0.000 -1.920 2.769", "N -1.663 0.960 2.769"], "at_the_reference": ["Bi 0.000 0.000 0.000", "Ga -1.953 -1.128 0.827", "Ga 0.001 2.256 0.827", "Ga 1.954 -1.128 0.827", "Ga 0.000 0.000 -2.410", "N -1.648 2.877 0.018", "N 1.649 2.877 0.018", "N 3.316 -0.011 0.018", "N -1.667 -2.866 0.018", "N 1.668 -2.866 0.018", "N -3.316 -0.011 0.018", "N 1.661 0.959 -2.717", "N 0.000 -1.918 -2.717", "N -1.661 0.959 -2.717", "N -1.669 -0.963 2.745", "N 0.000 1.927 2.745", "N 1.669 -0.963 2.745"]}, "run_times": ["r²SCAN relaxation of the perfect crystal, in the DFT code (2 atoms): 8 s on 8 vCPUs (AMD EPYC).", "r²SCAN relaxation of a fault, with single points of it and of the perfect crystal, in the DFT code (16 atoms): 32 s on 16 vCPUs (AMD EPYC).", "a search of a guest's sites and forms on the learned potential PET-MAD (192 atoms): 232 s on 16 vCPUs (AMD EPYC).", "r²SCAN runs of the wide cell without a guest, in the DFT code, 2 runs (192 atoms): 17 to 72 s each on 16 vCPUs (AMD EPYC).", "r²SCAN relaxation and single point of a guest at one site, in the DFT code, 6 runs (192 atoms): 268 to 772 s each on 16 vCPUs (AMD EPYC, Intel Xeon).", "HSE06 single points on r²SCAN's structures, in the DFT code (192 atoms): 72 s on one H100.", "PBEsol search for the perfect crystal's volume, in the DFT code (2 atoms): 4 s on 8 vCPUs (AMD EPYC).", "PBEsol single points on r²SCAN's structures, in the DFT code, 4 runs (192 atoms): 106 to 363 s each on 16 vCPUs (AMD EPYC, AMD EPYC 9755, Intel Xeon)."]}